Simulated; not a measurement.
{"series": "The wires of CuAl2 (θ phase) along [001]", "what_changes": "the diameter, and with it the cross-section's shape and any surplus element", "about": "These values are gathered from the members' own records, and the series may have further members that aren't given here. A pair of members is compared in the methods that have both. The methods disagree on it if two put it in opposite orders, each by more than any stated margin, and it's otherwise too close to tell if one is within that margin. Signs are counted likewise. A percentage is null where the mean size is within the margin. Agreement between methods doesn't show that they're right.", "quantities": [{"quantity": "the ballistic conductance per area along [001], in 1/(fΩ m²)", "methods_and_checks": ["Plane-wave DFT in VASP, for perfect, free-standing cuts through the crystal, relaxed in r²SCAN in their shortest repeat, and scaled to each other method's lattice. Sizes are nominal. The ballistic conductance counts the open channels at 300 K, and isn't a resistivity. It hasn't been checked against measurements."], "members": [{"member": "0.48 nm, of Al4Cu2", "note": "In r²SCAN, PBEsol and RPBE it has a gap, so only thermal carriers conduct, and their number is very unsure, as these functionals usually underestimate gaps. The work function is then counted from within that gap.", "r²SCAN": 0.276, "PBEsol": 0.354, "RPBE": 0.417}, {"member": "0.65 nm, of Al7Cu4", "note": "An atom moved by 0.8 Å from the ideal cut, so this has partly rebuilt itself, and may no longer have the named faces or the crystal's packing.", "r²SCAN": 0.618, "PBEsol": 0.646, "RPBE": 0.58}, {"member": "0.83 nm, of Al12Cu6", "r²SCAN": 0.489, "PBEsol": 0.499, "RPBE": 0.451}, {"member": "0.96 nm, of Al16Cu8", "note": "An atom moved by 0.9 Å from the ideal cut, so this has partly rebuilt itself, and may no longer have the named faces or the crystal's packing. In r²SCAN, PBEsol and RPBE the conductance changes by over half within 0.1 eV of the chemical potential, so a small error in the levels would move it much.", "r²SCAN": 0.577, "PBEsol": 0.567, "RPBE": 0.556}, {"member": "1.35 nm, of Al32Cu16", "note": "An atom moved by 1.6 Å from the ideal cut, so this has partly rebuilt itself, and may no longer have the named faces or the crystal's packing.", "r²SCAN": 0.393, "PBEsol": 0.392, "RPBE": 0.367}, {"member": "1.72 nm, of Al52Cu26", "r²SCAN": 0.426, "PBEsol": 0.433, "RPBE": 0.415}, {"member": "1.91 nm, of Al64Cu32", "r²SCAN": 0.608, "PBEsol": 0.654, "RPBE": 0.638}], "agreement": {"margin": 0.03, "all methods": {"on_each_member's_sign": {"agree": 7, "disagree": 0}, "on_each_pair's_order": {"agree": 17, "disagree": 1, "too_close_to_tell": 3}}, "PBEsol against r²SCAN": {"on_each_member's_sign": {"agree": 7, "disagree": 0}, "on_each_pair's_order": {"agree": 20, "disagree": 0, "too_close_to_tell": 1}, "mean_difference": 0.0226, "mean_absolute_difference_as_percent_of_the_mean_size": 5.3, "mean_absolute_difference_in_changes_between_members_as_percent_of_their_mean_size": 23.6}, "RPBE against r²SCAN": {"on_each_member's_sign": {"agree": 7, "disagree": 0}, "on_each_pair's_order": {"agree": 17, "disagree": 1, "too_close_to_tell": 3}, "mean_difference": 0.00529, "mean_absolute_difference_as_percent_of_the_mean_size": 9.0, "mean_absolute_difference_in_changes_between_members_as_percent_of_their_mean_size": 42.8}}}, {"quantity": "the excess energy over the bulk and any surplus element, for the nominal surface, in J/m²", "methods_and_checks": ["Plane-wave DFT in VASP, for perfect, free-standing cuts through the crystal, relaxed in r²SCAN in their shortest repeat, and scaled to each other method's lattice. Sizes are nominal. The ballistic conductance counts the open channels at 300 K, and isn't a resistivity. It hasn't been checked against measurements."], "members": [{"member": "0.48 nm, of Al4Cu2", "note": "In r²SCAN, PBEsol and RPBE it has a gap, so only thermal carriers conduct, and their number is very unsure, as these functionals usually underestimate gaps. The work function is then counted from within that gap.", "r²SCAN": 1.53, "PBEsol": 1.59, "RPBE": 1.2}, {"member": "0.65 nm, of Al7Cu4", "note": "An atom moved by 0.8 Å from the ideal cut, so this has partly rebuilt itself, and may no longer have the named faces or the crystal's packing.", "r²SCAN": 1.47, "PBEsol": 1.54, "RPBE": 1.15}, {"member": "0.83 nm, of Al12Cu6", "r²SCAN": 1.48, "PBEsol": 1.54, "RPBE": 1.18}, {"member": "0.96 nm, of Al16Cu8", "note": "An atom moved by 0.9 Å from the ideal cut, so this has partly rebuilt itself, and may no longer have the named faces or the crystal's packing. In r²SCAN, PBEsol and RPBE the conductance changes by over half within 0.1 eV of the chemical potential, so a small error in the levels would move it much.", "r²SCAN": 1.38, "PBEsol": 1.47, "RPBE": 1.1}, {"member": "1.35 nm, of Al32Cu16", "note": "An atom moved by 1.6 Å from the ideal cut, so this has partly rebuilt itself, and may no longer have the named faces or the crystal's packing.", "r²SCAN": 1.35, "PBEsol": 1.45, "RPBE": 1.09}, {"member": "1.72 nm, of Al52Cu26", "r²SCAN": 1.42, "PBEsol": 1.49, "RPBE": 1.15}, {"member": "1.91 nm, of Al64Cu32", "r²SCAN": 1.43, "PBEsol": 1.5, "RPBE": 1.17}], "agreement": {"margin": 0.03, "all methods": {"on_each_member's_sign": {"agree": 7, "disagree": 0}, "on_each_pair's_order": {"agree": 10, "disagree": 0, "too_close_to_tell": 11}}, "PBEsol against r²SCAN": {"on_each_member's_sign": {"agree": 7, "disagree": 0}, "on_each_pair's_order": {"agree": 16, "disagree": 0, "too_close_to_tell": 5}, "mean_difference": 0.0743, "mean_absolute_difference_as_percent_of_the_mean_size": 5.2, "mean_absolute_difference_in_changes_between_members_as_percent_of_their_mean_size": 22.8}, "RPBE against r²SCAN": {"on_each_member's_sign": {"agree": 7, "disagree": 0}, "on_each_pair's_order": {"agree": 12, "disagree": 0, "too_close_to_tell": 9}, "mean_difference": -0.289, "mean_absolute_difference_as_percent_of_the_mean_size": 20.1, "mean_absolute_difference_in_changes_between_members_as_percent_of_their_mean_size": 45.6}}}]}